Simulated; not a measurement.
{"formula": "RbTlTeSe4", "space_group": "Cm", "property": "Bader charges", "method": {"name": "r²SCAN+rVV10, with Bader's analysis of the density", "program": "our DFT code", "known_error": "In our tests on over 100 crystals, our DFT code's and VASP's mean charges of an element differed by 0.01 e in the median, and by about 0.3 e at most, in perchlorates, where our DFT code's match a calculation with all the electrons."}, "notes": ["A Bader charge is not an oxidation state: in a salt it's usually smaller, and in an alloy it also counts how the atoms share the space.", "Our own script averages the atoms' charges, and gives any maximum of the density on a bond between two like atoms of a non-metal or metalloid to those atoms.", "The values leave out spin–orbit coupling.", "The remaining notes are on the crystal's structure and ground state.", "Without spin–orbit coupling, a narrow gap in r²SCAN+rVV10 of a compound of Sb, Te, Hg or Tl can be too wide as well as too narrow."], "structure": {"cell": {"a": 10.76, "b": 8.53, "c": 5.177, "beta": 116.24}, "sites": [["Rb", "2a", 0, 0, 0], ["Tl", "2a", 0.3589, 0, 0.6734], ["Te", "2a", 0.6719, 0, 0.3176], ["Se", "4b", 0.0795, 0.2661, 0.5787], ["Se", "4b", 0.2581, 0.2579, 0.0592]], "relaxed_in": "r²SCAN+rVV10", "starting_structure": "a guess, made by putting other elements into another crystal's structure, and relaxing or resizing it with learned potentials"}, "values": {"mean_charges_e": {"Rb": 0.8, "Tl": 0.56, "Te": 0.36, "Se": -0.43}, "mean_basin_volumes_Å3": {"Rb": 26.3, "Tl": 31.4, "Te": 32.2, "Se": 30.8}}, "ground_state": {"method": "r²SCAN+rVV10", "program": "our DFT code", "energy_above_hull_meV_per_atom": 3, "magnetic_order": "none"}, "run_times": {"this_property": ["Our DFT code, r²SCAN+rVV10 single point with Bader charges (7 atoms, 180 k-points): 45 s on 4 vCPUs (Intel Xeon)."]}}